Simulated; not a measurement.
{"series": "Ordered monolayers: R = undec-10-enyl; bare Rh(111); 4.02 molecules per nm²", "what_changes": "the head", "about": "These values are gathered from the members' own records, and the series may have further members that aren't given here. A pair of members is compared in the methods that have both. The methods disagree on it if two put it in opposite orders, each by more than any stated margin, and it's otherwise too close to tell if one is within that margin. Signs are counted likewise. A percentage is null where the mean size is within the margin. Agreement between methods doesn't show that they're right.", "quantities": [{"quantity": "the energy of the equation, per molecule, in eV", "methods_and_checks": ["Plane-wave PAW DFT in VASP 6.6.1, at 0 K with no vibrations. rev-vdW-DF2 relaxed the structures, and r²SCAN+rVV10, optB88-vdW and BEEF-vdW are single points on those. These calculations missed our marks against measured monolayers, as their changes of work function are off by 69 to 87%, mostly too negative, and their energies are unchecked. A second, harder search of 55 random layers found a packing over 0.1 eV lower for 3 of them, by up to 0.3 eV (16%). It moved their changes of work function, which depend strongly on the packing, by about 0.14 eV (12%) on average, and by up to 1.6 eV."], "members": [{"member": "R–COOH → RCOO* + ½ H₂", "rev-vdW-DF2": -1.64, "r²SCAN+rVV10": -1.86, "optB88-vdW": -2.09, "BEEF-vdW": -1.26}, {"member": "R–PO(OH)₂ → RPO₃H* + ½ H₂", "rev-vdW-DF2": -2.31, "r²SCAN+rVV10": -2.63, "optB88-vdW": -2.79, "BEEF-vdW": -1.52}, {"member": "R–SH → RS* + ½ H₂", "rev-vdW-DF2": -2.83, "r²SCAN+rVV10": -3.05, "optB88-vdW": -3.13, "BEEF-vdW": -2.19}], "agreement": {"margin": 0.1, "all methods": {"on_each_member's_sign": {"agree": 3, "disagree": 0}, "on_each_pair's_order": {"agree": 3, "disagree": 0}}, "r²SCAN+rVV10 against rev-vdW-DF2": {"on_each_member's_sign": {"agree": 3, "disagree": 0}, "on_each_pair's_order": {"agree": 3, "disagree": 0}, "mean_difference": -0.253, "mean_absolute_difference_as_percent_of_the_mean_size": 11.2, "mean_absolute_difference_in_changes_between_members_as_percent_of_their_mean_size": 8.4}, "optB88-vdW against rev-vdW-DF2": {"on_each_member's_sign": {"agree": 3, "disagree": 0}, "on_each_pair's_order": {"agree": 3, "disagree": 0}, "mean_difference": -0.41, "mean_absolute_difference_as_percent_of_the_mean_size": 18.1, "mean_absolute_difference_in_changes_between_members_as_percent_of_their_mean_size": 15.1}, "BEEF-vdW against rev-vdW-DF2": {"on_each_member's_sign": {"agree": 3, "disagree": 0}, "on_each_pair's_order": {"agree": 3, "disagree": 0}, "mean_difference": 0.603, "mean_absolute_difference_as_percent_of_the_mean_size": 26.7, "mean_absolute_difference_in_changes_between_members_as_percent_of_their_mean_size": 34.5}}}, {"quantity": "the change of work function, in eV", "methods_and_checks": ["Plane-wave PAW DFT in VASP 6.6.1, at 0 K with no vibrations. rev-vdW-DF2 relaxed the structures, and r²SCAN+rVV10, optB88-vdW and BEEF-vdW are single points on those. These calculations missed our marks against measured monolayers, as their changes of work function are off by 69 to 87%, mostly too negative, and their energies are unchecked. A second, harder search of 55 random layers found a packing over 0.1 eV lower for 3 of them, by up to 0.3 eV (16%). It moved their changes of work function, which depend strongly on the packing, by about 0.14 eV (12%) on average, and by up to 1.6 eV."], "members": [{"member": "R–COOH → RCOO* + ½ H₂", "rev-vdW-DF2": -1.16, "r²SCAN+rVV10": -1.09, "optB88-vdW": -1.1, "BEEF-vdW": -0.96}, {"member": "R–PO(OH)₂ → RPO₃H* + ½ H₂", "rev-vdW-DF2": -1.47, "r²SCAN+rVV10": -1.38, "optB88-vdW": -1.43, "BEEF-vdW": -1.26}, {"member": "R–SH → RS* + ½ H₂", "rev-vdW-DF2": -1.33, "r²SCAN+rVV10": -1.26, "optB88-vdW": -1.29, "BEEF-vdW": -1.15}], "agreement": {"margin": 0.3, "all methods": {"on_each_member's_sign": {"agree": 3, "disagree": 0}, "on_each_pair's_order": {"agree": 0, "disagree": 0, "too_close_to_tell": 3}}, "r²SCAN+rVV10 against rev-vdW-DF2": {"on_each_member's_sign": {"agree": 3, "disagree": 0}, "on_each_pair's_order": {"agree": 0, "disagree": 0, "too_close_to_tell": 3}, "mean_difference": 0.0767, "mean_absolute_difference_as_percent_of_the_mean_size": 5.8, "mean_absolute_difference_in_changes_between_members_as_percent_of_their_mean_size": null}, "optB88-vdW against rev-vdW-DF2": {"on_each_member's_sign": {"agree": 3, "disagree": 0}, "on_each_pair's_order": {"agree": 1, "disagree": 0, "too_close_to_tell": 2}, "mean_difference": 0.0467, "mean_absolute_difference_as_percent_of_the_mean_size": 3.5, "mean_absolute_difference_in_changes_between_members_as_percent_of_their_mean_size": null}, "BEEF-vdW against rev-vdW-DF2": {"on_each_member's_sign": {"agree": 3, "disagree": 0}, "on_each_pair's_order": {"agree": 0, "disagree": 0, "too_close_to_tell": 3}, "mean_difference": 0.197, "mean_absolute_difference_as_percent_of_the_mean_size": 14.9, "mean_absolute_difference_in_changes_between_members_as_percent_of_their_mean_size": null}}}]}